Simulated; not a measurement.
{"reaction": "AlHF2 + AlH3 → AlH2F + AlH2F", "what": "Exchange of ligands in the gas: F on Al changes places with H on the Al of AlH3.", "about": "One reaction of two uncharged molecules in the gas. The first is a precursor for atomic layer or chemical vapour deposition, a fragment of one or the product of its earlier exchanges, and the other a co-reactant, etchant, by-product or radical that it may meet. Such reactions run where doses overlap, and are only analogues of those on a surface. The reaction was listed by rule, so the same pair may react faster in another way, and its molecules may never have been made. Each is taken as a monomer, though some, such as BH3 and many of Al's, dimerise. Formulas show which atoms are joined, and no multiple bonds.", "method": {"program": "PySCF 2.15.1, in Gaussian basis sets with density fitting. Elements beyond Kr have scalar-relativistic core potentials, and lighter ones no relativity.", "search": "The learned potential OrbMol-v2 searched each molecule's shapes, conformers and spins. It sought the path from random guesses with the bonds half made, and by drawing the free molecules together, and followed each saddle down on both sides. Isomers of one complex are taken to interconvert freely.", "structures": "The lowest few forms of each molecule and the lowest path's saddles were relaxed in ωB97X-D3(BJ), in def2-TZVP with def2-SVP on C and H. So were that path's intermediates, and the reactants' complex and the deepest one where the potential binds them by over 34 kJ/mol, in one whole spin. That functional also gave the harmonic vibrations (by finite differences), the dipoles, the Mayer bond orders and the Hirshfeld charges, whose free atoms are spherical, spin-restricted Hartree–Fock ones.", "energies": "Single points on those structures in def2-TZVPD, with no counterpoise correction. ωB97M-V is the main method, and each molecule has the spin that is lowest in it. Open shells are unrestricted, and so is a singlet saddle, pair's complex or molecule with a partly filled d shell, where ωB97X-D3(BJ) finds that lower. Those states were tested for stability only in that functional, from which the others start. The d⁰ molecules of Cr, Ru and Os were tested too, unless a doubt says otherwise, but are taken as open shells only where all four functionals prefer that by 8 kJ/mol or more, since exact exchange favours it. Other singlet molecules are restricted and untested. r²SCAN has no exact exchange, and usually puts barriers too low. Spin–orbit coupling is left out, but for the levels of free O, OH and halogen atoms, which are from separate first-order PBE0 runs in our DFT code.", "CCSD(T)": "On restricted Hartree–Fock orbitals with a frozen core, in def2-TZVPP, plus MP2's change on going to def2-QZVPP. It isn't extrapolated to a complete basis. Transition metals' outer s and p shells, and the d shells of Ga to Br and In to I, are correlated in these valence bases with no counterpoise correction, which overbinds their saddles and complexes (by up to 26 kJ/mol, or 39%, in a few tests in MP2).", "thermal_terms": "Ideal gases at 1 bar, of rigid rotors with unscaled harmonic vibrations, each in one conformer. The entropy of modes under about 100 cm⁻¹ is damped by Grimme's formula. All the methods share these terms.", "rates": "Transition-state theory from the free reactants over each saddle, with Eckart's tunnelling. That is in series with their meeting, as hard spheres 5 Å across, and with the products' parting, by detailed balance with such a meeting (or for a single product, with its falling apart at kT/h). They're forward rates, in the limit of high pressure, with any complex in a steady state. An error of 10 kJ/mol changes one eightfold at 300 °C. The shared entropies' error can be tenfold too, and isn't in the spread."}, "known_errors": ["Against measurements on small molecules, ωB97M-V missed three of our five marks. Its reaction enthalpies are off by 7 kJ/mol on average (8%) in 27 cases with no transition metal, which passed, and by 20 (24%) in 14 with one, which missed. Its 16 rates of abstraction are off threefold on average, which passed. Its 12 other rates are off twentyfold, and their changes between like cases by 106%, which missed. The worst are its only two of transition metals: Ti(NMe2)4 with NH3 is ten million times too slow, for no known reason, and Fe(CO)4 with H2, which changes spin, 20,000 times too fast. Its 20 activation energies are off by 7 kJ/mol (42%), which missed. In that order CCSD(T), which lacks that Ti case, is off by 6%, 16%, elevenfold, eightfold and 21%. Four more cases have no calculated rate. Nearly all the rates are of silanes and germanes, and none is of Mo, W, Ru, Rh or Ir, nor of an exchange between centres, a silylation, an addition to an oxo or a transfer of O.", "In 47 random cases with a rate, most of them small, a separate search from other random starts gave one over ten times higher in 1 (2%), by 300,000 times, and over ten times lower in 2.", "DFT refines only the potential's lowest saddle for a stage, unless that fails. "], "molecules": {"AlHF2": {"spin": "singlet", "reacting_bonds": ["Al–F 1.65 Å, order 1.11"], "charges_e": ["Al +0.72"], "dipole_D": 1.37, "symmetry_number": 2}, "AlH3": {"spin": "singlet", "reacting_bonds": ["Al–H 1.59 Å, order 0.95"], "charges_e": ["Al +0.49"], "dipole_D": 0.0, "symmetry_number": 6}, "AlH2F": {"spin": "singlet", "reacting_bonds": ["Al–H 1.58 Å, order 0.96", "Al–F 1.66 Å, order 1.08"], "charges_e": ["Al +0.61"], "dipole_D": 1.37, "symmetry_number": 2}}, "reaction_enthalpy_at_298_K_kJ_mol": {"ωB97M-V": -3.6, "PW6B95-D3(BJ)": -3.6, "PBE0-D3(BJ)": -2.9, "r²SCAN-D4": -2.5, "CCSD(T)": -2.3, "range": "1.3 kJ/mol, of values near zero", "signs": "agree"}, "of_which_zero_point_kJ_mol": 1.2, "reaction_entropy_at_298_K_J_mol_K": 10.1, "ωB97M-V_reaction_free_energy_at_1_bar_kJ_mol": {"100 °C": -7.3, "200 °C": -8.3, "300 °C": -9.3, "400 °C": -10.3}, "paths": [{"whole_spin": "singlet", "tries": 64, "path": "The lowest found. A lower one may exist.", "stages": [{"no_barrier": "On the potential the free reactants can fall together into the products' complex with no barrier. ωB97X-D3(BJ) single points at 22 places on that approach, from +0 to -175 kJ/mol over those molecules in their lowest spins, show none over 4 kJ/mol, though one between two of them wouldn't show, and that functional and basis tend to bind more than ωB97M-V does."}], "lowest_complexes_found": [{"what": "the products' complex", "enthalpy_over_the_free_reactants_at_298_K_kJ_mol": {"ωB97M-V": -183.3, "PW6B95-D3(BJ)": -185.8, "PBE0-D3(BJ)": -180.9, "r²SCAN-D4": -190.0, "range": "9.1 kJ/mol, 5% of their mean size", "signs": "agree"}, "entropy_at_298_K_J_mol_K": -165.3, "parting": ["Al–F 1.83 Å, order 0.57", "Al–H 3.76 Å, order 0.00"], "forming": ["Al–H 1.57 Å, order 0.96", "Al–F 1.83 Å, order 0.57"], "other_bonds_between_the_two": ["F–Al 1.83 Å, order 0.57"], "charge_on_the_first_reactants_atoms_e": -0.02}, {"what": "the reactants' complex", "enthalpy_over_the_free_reactants_at_298_K_kJ_mol": {"ωB97M-V": -114.5, "PW6B95-D3(BJ)": -125.6, "PBE0-D3(BJ)": -128.7, "r²SCAN-D4": -133.8, "range": "19.3 kJ/mol, 15% of their mean size", "signs": "agree"}, "entropy_at_298_K_J_mol_K": -146.7, "parting": ["Al–F 1.65 Å, order 1.12", "Al–H 1.75 Å, order 0.46"], "forming": ["Al–H 1.71 Å, order 0.49", "Al–F 3.65 Å, order 0.00"], "other_bonds_between_the_two": ["Al–Al 2.55 Å, order 0.39", "H–Al 1.75 Å, order 0.46"], "charge_on_the_first_reactants_atoms_e": -0.06}]}], "rates": {"no_saddle": "The methods enter only by the reaction's free energy, so their agreement says nothing of the rate's error.", "°C": [100, 200, 300, 400], "log10_rate_constant_cm3_per_molecule_and_s": {"ωB97M-V": [-9.4, -9.4, -9.3, -9.3], "PW6B95-D3(BJ)": [-9.4, -9.4, -9.3, -9.3], "PBE0-D3(BJ)": [-9.4, -9.4, -9.4, -9.3], "r²SCAN-D4": [-9.4, -9.4, -9.4, -9.3], "CCSD(T)": [-9.4, -9.4, -9.4, -9.3], "range": [0.0, 0.0, 0.1, 0.0]}, "ωB97M-V_log10_chance_per_collision": [-0.1, -0.1, -0.1, -0.1], "ωB97M-V_limited_at_300_°C_by": "the reactants' meeting, so this is only a ceiling, and the need to line up can make the real rate far lower"}, "doubts": ["Some of these results are doubtful; see the notes after them."], "notes_on_the_results": {"doubts": ["At 100 °C and 1 bar a complex's free energy in ωB97M-V is 114 kJ/mol under both the free reactants' and the products'. So once collisions have cooled it the pair can be held there, and the products may come far more slowly than this rate, which counts only free reactants."]}, "run_times": ["search over shapes, conformers and spins, with the learned potential OrbMol-v2, 3 runs (4 atoms): 10 to 16 s each on 4 vCPUs (AMD EPYC, Intel Xeon).", "ωB97X-D3(BJ) relaxations and vibrations, and single points in four functionals, in PySCF, 3 runs (4 atoms): 15 to 39 s each on 4 vCPUs (AMD EPYC).", "search for a reaction's path, with the learned potential OrbMol-v2 (8 atoms): 141 s on 16 vCPUs (AMD EPYC).", "ωB97X-D3(BJ) single points along a path, in PySCF (8 atoms): 198 s on 8 vCPUs (Intel Xeon).", "ωB97X-D3(BJ) relaxation of a complex, its vibrations, and single points in four functionals, in PySCF, 2 runs (8 atoms): 99 to 134 s each on 8 vCPUs (AMD EPYC).", "CCSD(T) in a triple-zeta basis, and MP2 in that and a quadruple-zeta one, in PySCF, 3 runs (4 atoms): 7 to 49 s each on 4 vCPUs (AMD EPYC)."]}